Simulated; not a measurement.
{"material": "perovskite SrTiO₃ with 6 Ca for Sr and 6 Zr for Ti in 8 formula units, with its cations in a quasi-random order, stress-free", "wanted": "its energy against competing phases", "series": ["perovskite SrTiO₃ with 6 M for Sr and 6 Zr for Ti in 8 formula units, with its cations in a quasi-random order, stress-free: M changes", "perovskite SrTiO₃ with n times 1 Ca for Sr and 1 Zr for Ti, with its cations in a quasi-random order, stress-free: the share changes", "perovskite SrTiO₃ with 6 Ca for Sr and 6 M for Ti in 8 formula units, with its cations in a quasi-random order, stress-free: M changes", "perovskite SrTiO₃ with 6 Ca for Sr in 8 formula units, made neutral, with its cations in a quasi-random order, stress-free: what makes it neutral changes", "perovskite ATiO₃ with 6 Ca for A and 6 Zr for Ti in 8 formula units, with its cations in a quasi-random order, stress-free: A changes"], "method": "Plane-wave PAW DFT in VASP 6.6.1 (a patched build, r10), at 0 K and without spin, in a neutral periodic cell, Sr₂Ca₆Ti₂Zr₆O₂₄. It has a cutoff of 600 eV, mostly the GW potentials, a correction for Pulay stress, and 8 k-points, moved a quarter of a step off Γ. Its cations' order is the one in that cell whose pair correlations are nearest to a random alloy's. The learned potential PET-MAD searched for distortions from 34 shaken starts, and PBEsol relaxed its lowest 3 minima and went on from the lowest. As the cell repeats, its remaining Sr and Ti atoms form endless rows of sites under 4 Å apart. Each functional relaxed the atoms and the lattice itself, and went on downhill wherever a vibration at Γ was unstable, alone or with a strain, whose stiffness was taken from the learned potential. So only distortions with this cell's period were tried. Each other phase has its own search and relaxations, in a cell and on a k-mesh of its own. HSE06's energies are for the r²SCAN+rVV10 structures, as PBEsol's on a fine k-mesh plus the hybrid's change from it on a coarse one.", "definitions": "A formula unit is that of the undoped host, SrTiO₃, with its share of any added or missing atoms. Energies have no zero-point or thermal part, and no surfaces. A cell's framework is the bonds of the cations on Ti's sites, up to 1.3 times each one's mean length. The cell counts as its phase while it keeps most of the ideal framework's bonds, gains few others, and keeps roughly its shape, so it may be tilted, distorted, or rebuilt around a dopant. Coordinations are Hoppe's effective ones. Other compounds of these elements, which weren't tried, may lie lower.", "known_errors": ["These energies have no check against measurements for such oxides.", "In four cases, finer k-meshes moved these energies by up to 1.5 meV per formula unit (6% of that difference), and HSE06's by up to 4 meV (1% of that one).", "A doped cell is one arrangement, and not an average over them. So the arrangement, and the cell's shape, can decide the sign of a change, and of a trend with the share.", "The learned potential slightly favours polar forms. Of the first 135 cells that were searched again from another seed, two ended lower, by 1 and 4 meV per formula unit. "], "a_formula_unit_could_split_into": {"perovskite SrTiO₃": 0.25, "perovskite CaZrO₃": 0.75}, "its energy over the compounds into which it could split, in meV per formula unit": {"r²SCAN+rVV10": 110.1, "PBEsol": 97.6, "LDA": 109.9, "HSE06": 99.9, "methods_agree_on_the_sign": "yes"}, "each_phase_in_r²SCAN+rVV10": {"perovskite": {"space_group": "P1", "a_b_c_A": [3.976, 4.005, 3.971], "volume_per_formula_unit_A3": 63.23, "mean_bond_A_and_coordination": {"Sr": [2.584, 7.2], "Ca": [2.47, 6.7], "Zr": [2.09, 6.0], "Ti": [1.952, 5.3]}, "framework's_bonds": {"ideal": 48, "lost": 0, "new": 0}, "largest_shift_from_an_ideal_site_A": 0.71, "HSE06_gap_eV": 4.86}, "perovskite SrTiO₃": {"space_group": "Cc", "a_b_c_A": [3.899, 3.899, 3.894], "volume_per_formula_unit_A3": 59.2, "mean_bond_A_and_coordination": {"Sr": [2.743, 11.7], "Ti": [1.949, 5.9]}, "framework's_bonds": {"ideal": 24, "lost": 0, "new": 0}, "largest_shift_from_an_ideal_site_A": 0.13, "HSE06_gap_eV": 3.49}, "perovskite CaZrO₃": {"space_group": "Pnma", "a_b_c_A": [4.003, 4.003, 3.995], "volume_per_formula_unit_A3": 63.97, "mean_bond_A_and_coordination": {"Ca": [2.438, 6.3], "Zr": [2.098, 6.0]}, "framework's_bonds": {"ideal": 24, "lost": 0, "new": 0}, "largest_shift_from_an_ideal_site_A": 0.65, "HSE06_gap_eV": 5.68}}, "run_times": ["a search with the learned potential PET-MAD, 3 runs (20 to 40 atoms): 64 to 332 s each on 16 vCPUs (AMD EPYC).", "PBEsol relaxation in VASP, 4 runs (40 atoms): 315 to 438 s each on 32 vCPUs (AMD EPYC).", "PBEsol forces on displaced atoms in VASP, 13 runs (40 atoms): 1,137 to 3,183 s each on 32 vCPUs (AMD EPYC, Intel Xeon).", "r²SCAN+rVV10 relaxation in VASP (40 atoms): 1,281 s on 32 vCPUs (AMD EPYC).", "PBEsol permittivity and Born charges by perturbation theory in VASP, 2 runs (40 atoms): 1,404 to 2,525 s each on 32 vCPUs (AMD EPYC, Intel Xeon).", "r²SCAN+rVV10 forces on displaced atoms in VASP, 11 runs (40 atoms): 819 to 1,216 s each on 32 vCPUs (AMD EPYC, Intel Xeon).", "r²SCAN+rVV10 relaxation under constant forces in VASP, 2 runs (40 atoms): 1,110 to 1,581 s each on 32 vCPUs (AMD EPYC).", "r²SCAN+rVV10 levels on a fine mesh in VASP (40 atoms): 2,867 s on 32 vCPUs (Intel Xeon).", "PBEsol relaxation under constant forces in VASP, 2 runs (40 atoms): 376 to 640 s each on 32 vCPUs (AMD EPYC, Intel Xeon).", "PBEsol levels on a fine mesh in VASP, 2 runs (40 atoms): 427 to 691 s each on 32 vCPUs (AMD EPYC, Intel Xeon).", "LDA relaxation in VASP (40 atoms): 341 s on 32 vCPUs (AMD EPYC).", "LDA forces on displaced atoms in VASP, 6 runs (40 atoms): 226 to 2,039 s each on 32 vCPUs (AMD EPYC, Intel Xeon).", "LDA permittivity and Born charges by perturbation theory in VASP (40 atoms): 2,085 s on 32 vCPUs (Intel Xeon).", "LDA relaxation under constant forces in VASP, 2 runs (40 atoms): 492 to 551 s each on 32 vCPUs (AMD EPYC).", "LDA levels on a fine mesh in VASP (40 atoms): 751 s on 32 vCPUs (AMD EPYC).", "HSE06 single point in VASP, 3 runs (20 to 40 atoms): 371 to 1,251 s each on 32 vCPUs (AMD EPYC).", "dielectric-dependent hybrid single point in VASP (40 atoms): 960 s on 32 vCPUs (AMD EPYC).", "PBEsol relaxation in VASP, 4 runs (20 atoms): 86 to 316 s each on 16 vCPUs (AMD EPYC, Intel Xeon).", "PBEsol forces on displaced atoms in VASP, 4 runs (20 atoms): 560 to 1,289 s each on 16 vCPUs (AMD EPYC).", "r²SCAN+rVV10 relaxation in VASP, 3 runs (20 atoms): 293 to 1,237 s each on 16 vCPUs (AMD EPYC).", "PBEsol permittivity and Born charges by perturbation theory in VASP, 2 runs (20 atoms): 764 to 1,308 s each on 16 vCPUs (AMD EPYC).", "r²SCAN+rVV10 forces on displaced atoms in VASP, 5 runs (20 atoms): 593 to 871 s each on 16 vCPUs (AMD EPYC).", "LDA relaxation in VASP, 2 runs (20 atoms): 154 to 856 s each on 16 vCPUs (AMD EPYC).", "LDA forces on displaced atoms in VASP, 3 runs (20 atoms): 135 to 442 s each on 16 vCPUs (AMD EPYC).", "PBEsol levels on a fine mesh in VASP, 2 runs (20 atoms): 126 to 176 s each on 16 vCPUs (AMD EPYC)."]}